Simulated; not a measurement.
{"film": "amorphous In–Ga oxide (In:Ga = 2:1)", "defect": "an oxygen vacancy", "series": "Oxygen vacancies in amorphous In–Ga oxide (In:Ga = 2:1), from site to site", "method": "Plane-wave PAW DFT in our DFT code, at the one k-point (¼, ¼, ¼) and at the film's own fixed lattice. r²SCAN found the structures, with the middle of a smooth cutoff at 330 eV in the searches and then at 540 eV. HSE06, DD-PBE0 and HISS are single points at those structures, at 510 eV. DD-PBE0 has 1/ε∞ = 0.259 of exact exchange, by the film's calculated ε∞, and HISS is a double range-separated hybrid. An even number of electrons was relaxed without spin, and then tested for a lower magnetic state in r²SCAN, but in the hybrids only at saddles with a narrow gap. \"HSE06, relaxed\" is no single point, but has each structure converged again in HSE06. At each charge DFT relaxed starting structures about the site, and for a full shell that stayed there a learned potential proposed more. The lowest form at the site was taken, which needn't be the lowest in the cell. Where hops were searched, it then settled, step by step, into any lower minimum that it reaches with its electrons kept, either over less than 0.2 eV or, if that minimum is no hop away, by a way no higher than its lowest hop. Values are for the settled form unless they say otherwise. A vacancy lies at that O site of the perfect film which is left over when all O are matched to those by the least movement, so it can move while trapped electrons stay on some of the same metals. An ionised one often settles at another site, and its main level then includes that move. Annealing, which wasn't done, would let an ionised one find lower sites and the glass close up further about it, and so raise its levels. A hop moves an O or H by over 1.5 Å to another site, or changes what an H is bonded to. It keeps any trapped electrons at every minimum and saddle on its way, and in r²SCAN has a barrier back of at least 0.15 eV. Its barrier is r²SCAN's highest saddle over the start, with no zero-point energy or correction for images. Where it has several, those within 0.1 eV of that one were tested too, and some lower ones, as where its prefactor is large. Its rate adds the waiting time over any of them that lengthens the wait by a quarter or more in some method. An untested one may still be the slowest. A rate is along that one way, and counts no time in any minimum but the start. A hop's end may fall further. A single hop may be undone, so these aren't the activation energies of diffusion. Climbing-image nudged elastic bands (NEBs) ran towards the likeliest neighbouring minima. A saddle was sought at each hump, and any that converged was relaxed down both sides, until saddles, or NEBs with no hump, joined the two ends, or a few rounds had run. The lowest hops found are given, with each sort of end in turn. Rates are from harmonic transition-state theory with quantum modes and no thermal expansion, times Skodje and Truhlar's tunnelling factor for a parabolic barrier. A prefactor is one saddle's rate divided by exp(−barrier/kT), so it includes the zero-point energy, which the barrier leaves out. Every method's rate has r²SCAN's prefactor, in which any other mode within 15 cm⁻¹ of zero counts as 15. The modes are the whole cell's, at the lower cutoff. Structures and charges are r²SCAN's. In, Ga and Zn count as bonded to O within 2.65, 2.35 and 2.5 Å, and to H within 2.45, 2.2 and 2.25. A bond to O is broken or made if it passes that by 0.15 Å on both sides. Coordinates are in Å from the O, the vacant site, the H or the middle of two H.", "film's_making": "The film is modelled by 8 cubic, periodic and stoichiometric cells of 180 atoms, with no surface and no hydrogen of their own. A learned potential cooled each from a melt, at 10 K/ps from 1,900 to 700 K, at no pressure. r²SCAN relaxed the cells to zero pressure, though a cube keeps a shear stress of about 1 GPa, and aged them: it put a vacancy (neutral, and +2) or a proton at each O, or a hydride beside each metal atom, relaxed, undid that and relaxed again, and kept any form that was over 0.04 eV lower with no O–O or metal–metal bond. A wider search can still find lower ones. A sputtered or ALD film isn't made so, and its structure may differ.", "known_errors": "At 34 sites r²SCAN's search was repeated with twice the effort and another seed. Of their 50 lowest barriers, 37 stayed within 0.05 eV. The rest moved by a median of 24%, and three several-fold, mostly as the defect began in another form. At the full cutoff and with opposite finite differences, 12 hops' r²SCAN prefactors moved by 0.08 of a decade (root mean square; 20%), but the harmonic approximation itself wasn't tested. Converged again in cells eight times as large, in r²SCAN at the lower cutoff, 61 barriers moved by 0.10 eV (root mean square; 12% of their mean), and most where the defect rearranges the film widely. Nine more had saddles whose filled level lay over r²SCAN's conduction edge or within 0.3 eV of it, and at least four of those ionised. Even with their electrons kept at the defect, the nine fell by 25% on average (17% in HSE06 at those structures), and two by over 75%. At the same structures, 31 r²SCAN barriers differed in VASP by 0.05 eV (root mean square; 6%). Against the RPA at the same structures, 36 barriers of defects with H were on average 12% lower in r²SCAN, and 7 to 8% in HSE06 and DD-PBE0, while HISS's scattered by 12%. For 24 of bare vacancies, the root mean square difference was 5% in HSE06 and DD-PBE0, 10% in r²SCAN and 14% in HISS. ", "lab_check": "We found no measured barrier or rate that is known to be this defect's, so these values are unchecked. Models of films' anneals and transistors' drift that were built on like calculations have missed their tests against measurements.", "cell": {"atoms": "In48 Ga24 O108", "side_Å": 13.21, "film's_density_g/cm³": 6.44}, "site": "cell 7, site 164 (InGa2), an O that was chosen at random, apart from its cell's others", "charges": [{"charge": "+2", "start": {"vacant_O_site_in_the_perfect_film": {"its_metals_(and_how_many_O_each_has)": "Ga at 1.86 Å (5 O), Ga at 1.94 Å (5 O), In at 2.26 Å (7 O)", "Bader_charge_e": -1.3, "electron's_potential_energy_over_the_mean_at_O_eV": -0.07}}, "search": "23 relaxations at neighbouring places, 59 NEBs and 58 saddles", "hops": [{"hop": "the vacancy moves", "saddles_on_the_way": 3, "at_the_highest": "a rearrangement on the way", "film's_change": {"furthest_move": "O by 2.63 Å", "move_over_0.5_Å": "4 O and 1 Ga", "bonds_broken": "6 In–O and 1 Ga–O", "bonds_made": "6 In–O"}, "saddle": {"its_unstable_mode_moves_most": "O", "moving_O's_metals": "Ga at 1.88 Å (5 O), In at 2.10 Å (6 O), In at 2.21 Å (6 O)", "atoms_within_3.5_Å_of_the_moving_O_xyz": "O 0.00 0.00 0.00; Ga -1.81 -0.52 -0.08; In 2.05 -0.41 -0.12; In -0.14 1.74 -1.35; O -0.29 2.56 0.65; O -2.04 0.75 -1.63; In 0.62 1.51 2.24; O 2.05 1.60 -1.35; O -1.70 -1.93 -1.41; O -1.94 -1.66 1.46; O 1.51 -2.34 1.14; O 2.32 0.30 1.89; O 1.94 -1.11 -2.15; In 0.28 -2.26 -2.23; O -3.01 0.75 0.82; In -0.56 -3.23 1.16", "imaginary_wavenumber_cm⁻¹": 53}, "end": {"metals_about_the_emptied_site": "In3Ga"}, "end_over_the_start_eV": {"r²SCAN": -0.25, "HSE06": -0.21, "DD-PBE0": -0.2, "HISS": -0.1, "HSE06, relaxed": -0.22}, "barrier_eV": {"r²SCAN": 0.92, "HSE06": 0.88, "DD-PBE0": 0.88, "HISS": 0.86, "HSE06, relaxed": 0.89}, "barrier's_range_across_methods": {"eV": 0.05, "percent_of_their_mean": 6}, "zero-point_change_eV": 0.0, "rates": {"100 °C": {"prefactor_THz": 11.0, "log10_of_the_rate_per_second": {"r²SCAN": 0.7, "HSE06": 1.1, "DD-PBE0": 1.1, "HISS": 1.4, "HSE06, relaxed": 1.0}, "range_in_decades": 0.7}, "250 °C": {"prefactor_THz": 12.0, "log10_of_the_rate_per_second": {"r²SCAN": 4.3, "HSE06": 4.6, "DD-PBE0": 4.6, "HISS": 4.8, "HSE06, relaxed": 4.5}, "range_in_decades": 0.5}, "400 °C": {"prefactor_THz": 13.0, "log10_of_the_rate_per_second": {"r²SCAN": 6.3, "HSE06": 6.5, "DD-PBE0": 6.5, "HISS": 6.7, "HSE06, relaxed": 6.4}, "range_in_decades": 0.4}}}, {"hop": "the vacancy moves", "saddles_on_the_way": 1, "film's_change": {"furthest_move": "O by 1.63 Å", "move_over_0.5_Å": "5 O and 1 Ga", "bonds_broken": "5 In–O and 1 Ga–O", "bonds_made": "8 In–O and 1 Ga–O"}, "saddle": {"its_unstable_mode_moves_most": "O", "moving_O's_metals": "In at 2.07 Å (5 O), In at 2.08 Å (5 O)", "atoms_within_3.5_Å_of_the_moving_O_xyz": "O 0.00 0.00 0.00; In -1.30 -1.54 0.47; In 1.14 0.92 1.48; Ga -2.03 1.32 -0.36; O -2.47 0.15 1.20; In 0.50 -1.89 -2.12; O -1.51 -1.06 -2.24; O 1.15 2.67 0.09; O -1.24 1.86 -1.95; O 0.07 -3.04 -0.28; O 2.05 -2.13 1.61; O -0.21 2.24 2.51; O -0.84 -2.41 2.29", "imaginary_wavenumber_cm⁻¹": 131}, "end": {"metals_about_the_emptied_site": "In4"}, "end_over_the_start_eV": {"r²SCAN": 0.5, "HSE06": 0.68, "DD-PBE0": 0.71, "HISS": 0.94, "HSE06, relaxed": 0.68}, "barrier_eV": {"r²SCAN": 1.1, "HSE06": 1.18, "DD-PBE0": 1.2, "HISS": 1.38, "HSE06, relaxed": 1.17}, "barrier's_range_across_methods": {"eV": 0.28, "percent_of_their_mean": 23}, "zero-point_change_eV": -0.05, "rates": {"100 °C": {"prefactor_THz": 170.0, "log10_of_the_rate_per_second": {"r²SCAN": -0.6, "HSE06": -1.7, "DD-PBE0": -2.0, "HISS": -4.4, "HSE06, relaxed": -1.6}, "range_in_decades": 3.8}, "250 °C": {"prefactor_THz": 140.0, "log10_of_the_rate_per_second": {"r²SCAN": 3.6, "HSE06": 2.8, "DD-PBE0": 2.6, "HISS": 0.9, "HSE06, relaxed": 2.8}, "range_in_decades": 2.7}, "400 °C": {"prefactor_THz": 130.0, "log10_of_the_rate_per_second": {"r²SCAN": 5.9, "HSE06": 5.3, "DD-PBE0": 5.2, "HISS": 3.8, "HSE06, relaxed": 5.3}, "range_in_decades": 2.1}}}, {"hop": "the vacancy moves", "saddles_on_the_way": 4, "at_the_highest": "a rearrangement on the way", "film's_change": {"furthest_move": "O by 3.22 Å", "move_over_0.5_Å": "7 O, 2 Ga and 2 In", "bonds_broken": "7 In–O and 2 Ga–O", "bonds_made": "7 In–O and 3 Ga–O"}, "saddle": {"its_unstable_mode_moves_most": "Ga", "moving_O's_metals": "In at 2.20 Å (5 O), In at 2.28 Å (6 O), In at 2.32 Å (6 O), In at 2.54 Å (6 O)", "atoms_within_3.5_Å_of_the_moving_O_xyz": "O 0.00 0.00 0.00; In -0.14 -1.44 1.66; In -0.94 0.84 -1.90; In -1.54 1.35 1.07; Ga 1.70 -0.79 -1.67; In 2.03 1.09 1.05; O 1.80 -0.81 1.88; O 0.29 -0.65 -2.75; O 0.53 2.58 1.13; O 0.85 2.24 -1.70; O -2.19 -1.86 0.68; O -1.51 -0.14 2.57; O 2.85 0.35 -0.85; O -1.74 2.46 -0.69; O -2.53 -0.52 -2.07; Ga -3.35 -0.85 -0.50", "imaginary_wavenumber_cm⁻¹": 124}, "end": {"metals_about_the_emptied_site": "In4"}, "end_over_the_start_eV": {"r²SCAN": 0.99, "HSE06": 1.24, "DD-PBE0": 1.28, "HISS": 1.63, "HSE06, relaxed": 1.19}, "barrier_eV": {"r²SCAN": 1.51, "HSE06": 1.67, "DD-PBE0": 1.69, "HISS": 1.97, "HSE06, relaxed": 1.66}, "barrier's_range_across_methods": {"eV": 0.46, "percent_of_their_mean": 27}, "zero-point_change_eV": -0.11, "other_saddles_that_slow_it": [{"over_r²SCAN's_highest_eV": {"r²SCAN": -0.22, "HSE06": -0.15, "DD-PBE0": -0.14, "HISS": -0.07}, "imaginary_wavenumber_cm⁻¹": 46, "zero-point_change_eV": -0.12, "prefactor_THz": {"100 °C": 1900.0, "250 °C": 1100.0, "400 °C": 930.0}}], "rates": {"100 °C": {"prefactor_THz": 5100.0, "log10_of_the_rate_per_second": {"r²SCAN": -4.7, "HSE06": -6.8, "DD-PBE0": -7.2, "HISS": -11.0, "HSE06, relaxed": -6.7}, "range_in_decades": 6.3}, "250 °C": {"prefactor_THz": 3500.0, "log10_of_the_rate_per_second": {"r²SCAN": 1.0, "HSE06": -0.6, "DD-PBE0": -0.8, "HISS": -3.6, "HSE06, relaxed": -0.5}, "range_in_decades": 4.6}, "400 °C": {"prefactor_THz": 3000.0, "log10_of_the_rate_per_second": {"r²SCAN": 4.1, "HSE06": 2.9, "DD-PBE0": 2.7, "HISS": 0.5, "HSE06, relaxed": 2.9}, "range_in_decades": 3.7}}, "notes": ["Its prefactor is unusually large, as the modes are much softer at the saddle. The harmonic rate may be too high.", "Its rates count the other saddle given too, while the barrier and the prefactor beside them are those of r²SCAN's highest alone. A height over it is from single points at both saddles, as the search left them, with spin tested only at a narrow gap. Relaxed HSE06 takes HSE06's."]}]}, {"charge": "0", "start": {"vacant_O_site_in_the_perfect_film": {"its_metals_(and_how_many_O_each_has)": "Ga at 1.86 Å (5 O), Ga at 1.94 Å (5 O), In at 2.26 Å (7 O)", "Bader_charge_e": -1.3, "electron's_potential_energy_over_the_mean_at_O_eV": -0.07}, "trapped_electrons": {"of_the_highest_filled_level": "Ga with 3 O has 27% (and gains 0.78 e), Ga with 4 O has 7% (and gains 0.20 e)", "closest_of_those_metals": "Ga–Ga at 3.27 Å, against 3.37 in the perfect film"}}, "search": "15 relaxations at neighbouring places, 11 NEBs and 10 saddles", "ionising": "It can give electrons to the conduction band. In r²SCAN the lowest such way found has its top 0.00 eV over the start. That is only an upper bound, and has no rate, since the band lies well over its true edge at this k-point.", "hops": "None with a converged saddle and its electrons trapped all the way was found within about 3.5 eV, which doesn't show that there is none."}], "note_on_the_runs": "A run of rough relaxations has up to four, with the time of all and the steps of the longest.", "run_times": ["rough r²SCAN relaxations of a search, in our DFT code, 12 runs (179 atoms): 84 to 539 s each on 8 vCPUs (AMD EPYC).", "rough r²SCAN bands, with their saddles and descents, in our DFT code, 70 runs (179 atoms): 150 to 2,177 s each on 8 vCPUs (AMD EPYC, Intel Xeon).", "r²SCAN saddle search and single point, in our DFT code, 3 runs (179 atoms): 223 to 242 s each on 8 vCPUs (AMD EPYC).", "single points in HSE06, DD-PBE0, HISS, with the search for lower states, in our DFT code, 6 runs (179 atoms): 838 to 3,005 s each on 16 vCPUs (AMD EPYC, Intel Xeon).", "HSE06 saddle search and single point, in our DFT code, 3 runs (179 atoms): 786 to 2,616 s each on 16 vCPUs (AMD EPYC, Intel Xeon).", "r²SCAN relaxation and single point, in our DFT code, 4 runs (179 atoms): 148 to 265 s each on 8 vCPUs (AMD EPYC, Intel Xeon).", "HSE06 relaxation and single point, in our DFT code, 3 runs (179 atoms): 701 to 1,901 s each on 16 vCPUs (Intel Xeon).", "the whole cell's rough r²SCAN force constants, by finite differences, in our DFT code, 4 runs (179 atoms): 174 to 187 s each on one H200.", "the whole cell's rough r²SCAN force constants, by finite differences, in our DFT code, 2 runs (179 atoms): 202 to 240 s each on one H100.", "single points in r²SCAN, HSE06, DD-PBE0, HISS, with the search for lower states, in our DFT code, 3 runs (179 atoms): 44 to 62 s each on one H100."]}